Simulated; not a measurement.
{"material": "Ibam SiS₂(010) on Pca2₁ Bi₂MoO₆(110)", "family": "junctions of semiconductors and insulators", "design": {"substrate": "Bi2MoO6", "film": "SiS2", "fit": 1}, "method": "One abrupt interface between two stoichiometric slabs in vacuum, at 0 K, with the film strained to the substrate. Indices are on the axes of each space group's standard setting. Each crystal was relaxed beforehand in r²SCAN+rVV10 in VASP. The learned potential PET-MAD ranked its faces and endings, and with D3 chose the arrangement, and but for magnetic metals and some other magnets set the film's thinning and inner displacements and each slab's far face, which DFT holds as they are. r²SCAN+rVV10 in our DFT code (PAW, 480 eV, dipole correction) relaxed up to 6 Å on each side of the interface, and the same atoms of each slab alone, for up to three pairs of endings. The values are those of the pair with the highest work of separation less the cost of its two cuts, which is the potential's less what the bare slabs gain in DFT. Band edges are those of the unstrained bulk crystals in HSE06, plus any spin–orbit shift from r²SCAN in VASP, lined up by the atoms' potentials in each slab's middle, and followed to the interface along any field there.", "check_against_measurements": {"summary": "The valence offsets were compared with published measurements on 103 pairs, whatever face was measured, and the conduction offsets on 40, many of them derived from measured gaps. They were 0.91 and 0.93 eV off (root mean square). Half of the valence offsets were within 0.38 eV, but 19 missed by over 1 eV, and the worst by 3.9 eV. Sorted afterwards, those with a face that is said to be made neutral by a partly filled plane, or with a warning of a field, did no better than predicting no change, and those with a gap of over 6 eV were about 1.2 eV off. The work and the dipole are unchecked. About a fifth of the library was added after this comparison: most of its magnets, ordered alloys and semimetals, every crystal of over 24 atoms, and those with Pr, Nd or a noble gas.", "properties": {"valence offset": {"bar": "missed, with a mean error in a change of 0.92 eV, against a bar of 0.35 and 1.76 for predicting no change", "least_change_taken_as_resolved": "0.95 eV"}, "conduction offset": {"bar": "missed, with a mean error in a change of 0.70 eV, against a bar of 0.35 and 1.42 for predicting no change", "least_change_taken_as_resolved": "0.95 eV"}}}, "known_limit": "Our DFT code often warns that a k-mesh, which is shifted off Γ, lacks the crystal's symmetry. For 107 bulk crystals with that warning, the HSE06 gaps were within 0.1 eV of VASP's. Its effect on the slabs is untested.", "warnings": ["Only those faces of Bi₂MoO₆ that have small cells were tried, so it may have one of lower energy.", "Nothing tests how far the two crystals would react in time, or whether this interface could be grown. Other faces, endings or oxygen contents can give very different values."], "caution": "Some of these results are doubtful; see the notes after them.", "substrate": {"formula": "Bi2MoO6", "space_group": "Pca2_1", "lattice_lengths_A": [5.474, 16.184, 5.473], "face": "(110)", "cells_in_the_ending": 1, "outer_planes_before_relaxing": "Bi₂O₃, O₃ at 0.9 Å, Mo₂O₃ at 1.1 Å, Bi₂O₂ at 2.0 Å", "on_the_relaxed_bare_face": "each element's outermost atom lies at a depth of 0.0 Å for O, 0.8 Å for Bi and 1.3 Å for Mo", "hse06_gap_eV": 3.05, "r2scan_rvv10_gap_without_spin_orbit_coupling_eV": 2.25, "spin_orbit_coupling_included": true, "bare_ionisation_energy_eV": 7.11, "bare_electron_affinity_eV": 4.06}, "film": {"formula": "SiS2", "space_group": "Ibam", "lattice_lengths_A": [5.58, 9.494, 5.525], "face": "(010)", "cells_in_the_ending": 1, "outer_planes_before_relaxing": "S₂, Si₂ at 1.1 Å, S₂ at 2.3 Å", "on_the_relaxed_bare_face": "each element's outermost atom lies at a depth of 0.0 Å for S and 1.2 Å for Si", "note": "The lattice lengths are the unstrained crystal's, and the bare levels the strained film's.", "hse06_gap_eV": 3.88, "r2scan_rvv10_gap_without_spin_orbit_coupling_eV": 3.13, "spin_orbit_coupling_included": false, "bare_ionisation_energy_eV": 6.86, "bare_electron_affinity_eV": 2.99}, "fit": "3 cells of SiS₂(010) on 1 of Bi₂MoO₆(110), with [001] along [001], in 93.5 Å² and 216 atoms; the film is strained by +2.1% and −0.9% in the plane and −1.1% along its normal", "values": {"valence_offset_eV": 0.06, "conduction_offset_eV": 0.89, "work_of_separation_J_per_m2": 0.25, "shortest_distance_across_A": 3.07, "interface_dipole_eV": -0.18, "alignment": "between types I and II, as the two valence edges are nearly level"}, "standard_errors": {"valence_offset_eV": 0.01, "conduction_offset_eV": 0.01, "interface_dipole_eV": 0.01, "shortest_distance_across_A": 0.02}, "definitions": {"valence_offset_eV": "The film's valence edge less the substrate's.", "conduction_offset_eV": "The film's conduction edge less the substrate's.", "work_of_separation_J_per_m2": "The energy to part the interface into two relaxed slabs, with the film still strained.", "shortest_distance_across_A": "The shortest distance between an atom of the substrate and one of the film.", "interface_dipole_eV": "How far joining raises the film's levels against the substrate's, from where a common vacuum level puts them.", "standard_errors": "Rough allowances for tied endings, a field in a slab, charge in r²SCAN's bands or a semimetal's gap on the k-mesh. They aren't statistical, and leave out the method's own error."}, "search": ["the learned potential PET-MAD, with D3's dispersion, relaxed 32 placings of 2 pairs of endings, and has a work of separation of 0.28 J/m² for this one", "Bi₂MoO₆ ends, before relaxing and in one cell of its face, in Bi₂O₃, O₃ at 0.9 Å, Mo₂O₃ at 1.1 Å, Bi₂O₂ at 2.0 Å", "SiS₂ ends, before relaxing and in one cell of its face, in S₂, Si₂ at 1.1 Å, S₂ at 2.3 Å"], "other_endings": ["in the same DFT with Bi₂MoO₆ ending in O₂, Bi₂O at 0.7 Å, Mo₂O₅ at 1.6 Å, O at 1.9 Å (the cut goes through a plane of Bi₂O₃, and leaves it partly filled, with O₂), which ranks 0.00 J/m² behind: valence offset +0.08 eV, conduction offset +0.91 eV, dipole −0.21 eV and work of separation 0.25 J/m², with a bare ionisation energy of 7.16 eV for Bi₂MoO₆ and S–O nearest across (its joined cell's furthest atom, of O, moved 1.26 Å; less sure, for a rearranged joined cell)", "another pair of endings ties with the first, in this ranking or in the potential's alone, so its values could have come first"], "bonding": "shortest distance across 3.07 Å (S–O, the film's atom first); contacts within 1.17 times their covalent radii and 0.7 Å of both atoms' shortest: none", "structure": {"cell_A": [[5.473, 0.0, 0.0], [0.0, 17.085, 0.0], [0.0, 0.0, 53.76]], "symbols": "O Bi O O Bi O O O O Mo Mo O O Bi O Bi O O O O Bi O Bi O O Mo Mo O O O O Bi O O Bi O O Bi O O Bi O O O O Mo Mo O O Bi O Bi O O O O Bi O Bi O O Mo Mo O O O O Bi O O Bi O O Bi O O Bi O O O O Mo Mo O O Bi O Bi O O O O Bi O Bi O O Mo Mo O O O O Bi O O Bi O O Bi O O Bi O O O O Mo Mo O O Bi O Bi O O O O Bi O Bi O O Mo Mo O O O O Bi O O Bi O S S Si Si S S S S Si Si S S S S Si Si S S S S Si Si S S S S Si Si S S S S Si Si S S S S Si Si S S S S Si Si S S S S Si Si S S S S Si Si S S S S Si Si S S S S Si Si S S", "substrate_atoms": 144, "positions_from_the_learned_potential_A": [[3.95, 1.25, 7.56], [2.6, 7.65, 7.81], [0.7, 9.06, 7.22], [3.9, 10.59, 7.73], [2.86, 15.9, 7.88], [0.78, 16.94, 8.27], [4.26, 14.31, 8.52], [1.36, 6.09, 8.45], [1.61, 14.32, 8.61], [5.38, 1.45, 8.53], [5.33, 9.98, 8.48], [3.96, 6.14, 8.68], [0.59, 2.97, 8.03], [2.7, 4.42, 9.19], [0.62, 11.4, 9.28], [2.9, 12.71, 9.38], [1.98, 8.91, 9.48], [1.85, 1.68, 9.95], [4.66, 8.85, 9.73], [4.66, 1.55, 10.19], [0.11, 15.01, 10.05], [3.3, 16.39, 9.92], [5.4, 6.49, 10.27], [3.24, 7.25, 11.12], [1.55, 4.79, 10.97], [2.8, 0.76, 11.06], [2.84, 9.03, 11.1], [4.36, 13.39, 11.06], [4.23, 4.69, 11.0], [1.62, 13.36, 11.14], [3.43, 10.75, 11.17], [0.11, 11.79, 11.9], [1.58, 17.01, 12.02], [3.25, 2.13, 12.18], [5.46, 3.14, 12.08], [1.46, 9.11, 12.18], [4.28, 16.8, 12.54], [2.75, 5.55, 12.7], [0.51, 6.68, 12.79], [4.2, 8.82, 12.82], [2.81, 14.09, 12.9], [0.6, 14.98, 13.42], [4.35, 12.48, 13.66], [1.55, 3.98, 13.66], [1.61, 12.45, 13.73], [0.1, 16.74, 13.75], [0.1, 8.21, 13.75], [4.28, 3.95, 13.76], [0.51, 1.45, 13.91], [2.75, 2.34, 14.49], [0.6, 9.81, 14.56], [2.81, 10.82, 14.68], [2.03, 7.6, 14.69], [2.03, 16.65, 14.86], [4.77, 7.45, 15.14], [4.77, 16.5, 15.31], [0.08, 13.28, 15.31], [3.34, 14.29, 15.44], [0.02, 4.67, 15.51], [3.25, 5.56, 16.09], [1.55, 3.07, 16.24], [2.84, 15.89, 16.25], [2.84, 7.36, 16.25], [4.35, 11.65, 16.27], [4.28, 3.03, 16.34], [1.61, 11.63, 16.34], [3.34, 9.12, 16.58], [0.08, 10.01, 17.1], [1.47, 15.28, 17.18], [3.25, 0.34, 17.21], [0.02, 1.39, 17.29], [1.47, 7.28, 17.37], [4.2, 15.07, 17.82], [2.75, 3.87, 17.89], [0.51, 4.92, 17.98], [4.2, 7.06, 18.0], [2.81, 12.34, 18.09], [0.6, 13.22, 18.6], [4.35, 10.72, 18.84], [1.55, 2.23, 18.85], [1.61, 10.7, 18.92], [0.1, 14.98, 18.93], [0.1, 6.46, 18.94], [4.28, 2.2, 18.94], [0.51, 16.78, 19.1], [2.75, 0.59, 19.67], [0.6, 8.05, 19.75], [2.81, 9.07, 19.87], [2.03, 5.85, 19.87], [2.03, 14.9, 20.04], [4.77, 5.7, 20.33], [4.77, 14.74, 20.5], [0.08, 11.52, 20.5], [3.34, 12.54, 20.63], [0.02, 2.92, 20.7], [3.25, 3.81, 21.27], [1.55, 1.31, 21.43], [2.84, 14.14, 21.43], [2.84, 5.61, 21.44], [4.35, 9.9, 21.45], [4.28, 1.28, 21.52], [1.61, 9.87, 21.53], [3.34, 7.37, 21.77], [0.06, 8.25, 22.27], [1.51, 13.48, 22.4], [3.3, 15.62, 22.41], [0.02, 16.8, 22.49], [1.56, 5.53, 22.65], [4.26, 13.16, 22.96], [2.73, 2.13, 23.11], [0.51, 3.13, 23.01], [4.32, 5.35, 23.16], [2.87, 10.57, 23.29], [0.82, 11.72, 24.26], [4.36, 9.01, 24.02], [1.52, 0.56, 24.19], [1.6, 9.0, 24.14], [0.05, 13.34, 24.16], [0.05, 4.5, 24.13], [4.3, 0.5, 24.19], [0.55, 15.07, 24.15], [2.75, 15.88, 24.97], [0.58, 5.92, 25.28], [2.83, 7.34, 25.11], [1.86, 3.62, 25.06], [1.78, 13.67, 26.06], [4.53, 3.56, 25.22], [4.54, 13.5, 25.68], [0.16, 9.64, 25.81], [3.36, 10.99, 25.75], [0.02, 0.93, 25.97], [3.34, 2.32, 27.21], [1.36, 16.37, 26.61], [2.68, 12.24, 26.85], [2.64, 3.82, 26.68], [4.32, 8.03, 26.54], [4.24, 16.33, 26.64], [1.5, 8.02, 26.65], [3.51, 5.43, 26.84], [0.08, 6.47, 27.32], [1.39, 11.42, 27.65], [3.75, 12.77, 28.12], [0.07, 14.76, 27.29], [1.25, 4.09, 27.71], [1.66, 4.81, 46.54], [4.39, 7.12, 46.54], [0.29, 5.97, 45.39], [3.03, 5.97, 45.39], [1.66, 7.13, 44.25], [4.39, 4.8, 44.25], [4.4, 7.63, 41.74], [1.66, 4.3, 41.74], [3.03, 3.11, 40.61], [0.29, 3.12, 40.61], [4.39, 4.3, 39.49], [1.66, 7.63, 39.49], [1.66, 4.79, 37.05], [4.4, 7.15, 37.04], [0.29, 5.96, 35.92], [3.03, 5.97, 35.92], [1.66, 7.14, 34.79], [4.4, 4.78, 34.8], [4.89, 7.73, 32.22], [1.45, 4.2, 32.17], [3.53, 8.72, 30.92], [0.79, 8.72, 30.93], [4.19, 4.1, 29.92], [2.16, 7.37, 30.01], [1.66, 16.2, 46.54], [4.39, 1.43, 46.54], [0.29, 0.27, 45.39], [3.03, 0.27, 45.39], [1.66, 1.44, 44.25], [4.39, 16.19, 44.25], [4.4, 1.94, 41.74], [1.66, 15.69, 41.74], [3.03, 14.5, 40.61], [0.29, 14.51, 40.61], [4.39, 15.69, 39.49], [1.66, 1.93, 39.49], [1.66, 16.18, 37.05], [4.4, 1.45, 37.04], [0.29, 0.27, 35.92], [3.03, 0.27, 35.92], [1.66, 1.45, 34.79], [4.4, 16.17, 34.8], [4.19, 1.89, 32.3], [1.54, 15.71, 32.47], [2.82, 2.98, 31.09], [0.09, 2.97, 31.09], [4.27, 15.83, 30.21], [1.46, 1.74, 30.02], [1.66, 10.5, 46.54], [4.39, 12.82, 46.54], [0.29, 11.66, 45.39], [3.03, 11.66, 45.39], [1.66, 12.83, 44.25], [4.39, 10.49, 44.25], [4.4, 13.33, 41.74], [1.66, 9.99, 41.74], [3.03, 8.81, 40.61], [0.29, 8.81, 40.61], [4.39, 9.99, 39.49], [1.66, 13.32, 39.49], [1.66, 10.48, 37.05], [4.4, 12.84, 37.04], [0.29, 11.66, 35.92], [3.03, 11.66, 35.92], [1.66, 12.84, 34.79], [4.4, 10.48, 34.8], [4.25, 13.35, 32.34], [2.16, 10.04, 31.89], [2.89, 14.58, 31.27], [0.16, 14.59, 31.31], [4.9, 9.69, 29.61], [1.51, 13.47, 30.11]], "relaxed_positions_A": [[3.95, 1.25, 7.56], [2.6, 7.65, 7.81], [0.7, 9.06, 7.22], [3.9, 10.59, 7.73], [2.86, 15.9, 7.88], [0.78, 16.94, 8.27], [4.26, 14.31, 8.52], [1.36, 6.09, 8.45], [1.61, 14.32, 8.61], [5.38, 1.45, 8.53], [5.33, 9.98, 8.48], [3.96, 6.14, 8.68], [0.59, 2.97, 8.03], [2.7, 4.42, 9.19], [0.62, 11.4, 9.28], [2.9, 12.71, 9.38], [1.98, 8.91, 9.48], [1.85, 1.68, 9.95], [4.66, 8.85, 9.73], [4.66, 1.55, 10.19], [0.11, 15.01, 10.05], [3.3, 16.39, 9.92], [5.4, 6.49, 10.27], [3.24, 7.25, 11.12], [1.55, 4.79, 10.97], [2.8, 0.76, 11.06], [2.84, 9.03, 11.1], [4.36, 13.39, 11.06], [4.23, 4.69, 11.0], [1.62, 13.36, 11.14], [3.43, 10.75, 11.17], [0.11, 11.79, 11.9], [1.58, 17.01, 12.02], [3.25, 2.13, 12.18], [5.46, 3.14, 12.08], [1.46, 9.11, 12.18], [4.28, 16.8, 12.54], [2.75, 5.55, 12.7], [0.51, 6.68, 12.79], [4.2, 8.82, 12.82], [2.81, 14.09, 12.9], [0.6, 14.98, 13.42], [4.35, 12.48, 13.66], [1.55, 3.98, 13.66], [1.61, 12.45, 13.73], [0.1, 16.74, 13.75], [0.1, 8.21, 13.75], [4.28, 3.95, 13.76], [0.51, 1.45, 13.91], [2.75, 2.34, 14.49], [0.6, 9.81, 14.56], [2.81, 10.82, 14.68], [2.03, 7.6, 14.69], [2.03, 16.65, 14.86], [4.77, 7.45, 15.14], [4.77, 16.5, 15.31], [0.08, 13.28, 15.31], [3.34, 14.29, 15.44], [0.02, 4.67, 15.51], [3.25, 5.56, 16.09], [1.55, 3.07, 16.24], [2.84, 15.89, 16.25], [2.84, 7.36, 16.25], [4.35, 11.65, 16.27], [4.28, 3.03, 16.34], [1.61, 11.63, 16.34], [3.34, 9.12, 16.58], [0.08, 10.01, 17.1], [1.47, 15.28, 17.18], [3.25, 0.34, 17.21], [0.02, 1.39, 17.29], [1.47, 7.28, 17.37], [4.2, 15.07, 17.82], [2.75, 3.87, 17.89], [0.51, 4.92, 17.98], [4.2, 7.06, 18.0], [2.81, 12.34, 18.09], [0.6, 13.22, 18.6], [4.35, 10.72, 18.84], [1.55, 2.23, 18.85], [1.61, 10.7, 18.92], [0.1, 14.98, 18.93], [0.1, 6.46, 18.94], [4.28, 2.2, 18.94], [0.51, 16.78, 19.1], [2.75, 0.59, 19.67], [0.6, 8.05, 19.75], [2.81, 9.07, 19.87], [2.03, 5.85, 19.87], [2.03, 14.9, 20.04], [4.77, 5.7, 20.33], [4.77, 14.74, 20.5], [0.08, 11.52, 20.5], [3.34, 12.54, 20.63], [0.02, 2.92, 20.7], [3.25, 3.81, 21.27], [1.55, 1.31, 21.43], [2.84, 14.14, 21.43], [2.84, 5.61, 21.44], [4.35, 9.9, 21.45], [4.28, 1.28, 21.52], [1.61, 9.87, 21.53], [3.34, 7.37, 21.77], [0.06, 8.25, 22.27], [1.49, 13.49, 22.38], [3.3, 15.62, 22.4], [0.02, 16.81, 22.48], [1.55, 5.53, 22.64], [4.24, 13.15, 22.98], [2.73, 2.14, 23.11], [0.51, 3.13, 23.01], [4.31, 5.34, 23.17], [2.87, 10.56, 23.29], [0.84, 11.73, 24.25], [4.36, 9.0, 24.02], [1.52, 0.56, 24.2], [1.61, 8.99, 24.14], [0.05, 13.34, 24.15], [0.04, 4.49, 24.14], [4.3, 0.49, 24.2], [0.56, 15.07, 24.14], [2.75, 15.88, 24.98], [0.58, 5.9, 25.29], [2.83, 7.35, 25.11], [1.85, 3.6, 25.06], [1.81, 13.67, 26.06], [4.52, 3.56, 25.22], [4.56, 13.5, 25.68], [0.16, 9.65, 25.81], [3.38, 10.99, 25.75], [0.03, 0.93, 25.96], [3.32, 2.32, 27.22], [1.36, 16.36, 26.6], [2.7, 12.24, 26.86], [2.63, 3.82, 26.69], [4.31, 8.03, 26.54], [4.24, 16.32, 26.63], [1.5, 8.01, 26.65], [3.52, 5.42, 26.84], [0.08, 6.47, 27.32], [1.39, 11.42, 27.65], [3.76, 12.79, 28.12], [0.07, 14.76, 27.3], [1.24, 4.12, 27.71], [1.66, 4.81, 46.5], [4.4, 7.12, 46.51], [0.29, 5.97, 45.36], [3.03, 5.97, 45.35], [1.66, 7.14, 44.22], [4.4, 4.8, 44.22], [4.4, 7.64, 41.7], [1.66, 4.3, 41.7], [3.03, 3.12, 40.58], [0.3, 3.12, 40.58], [4.4, 4.3, 39.45], [1.66, 7.63, 39.46], [1.66, 4.79, 37.01], [4.4, 7.15, 37.0], [0.3, 5.96, 35.88], [3.03, 5.97, 35.88], [1.66, 7.14, 34.76], [4.4, 4.78, 34.76], [4.87, 7.71, 32.22], [1.47, 4.21, 32.18], [3.51, 8.72, 30.93], [0.77, 8.71, 30.94], [4.21, 4.11, 29.93], [2.15, 7.37, 30.01], [1.66, 16.2, 46.5], [4.4, 1.43, 46.51], [0.29, 0.27, 45.36], [3.03, 0.27, 45.35], [1.66, 1.44, 44.22], [4.4, 16.19, 44.22], [4.4, 1.94, 41.7], [1.66, 15.69, 41.7], [3.03, 14.51, 40.58], [0.3, 14.51, 40.58], [4.4, 15.69, 39.45], [1.66, 1.94, 39.46], [1.66, 16.18, 37.01], [4.4, 1.45, 37.0], [0.3, 0.27, 35.88], [3.03, 0.27, 35.88], [1.66, 1.45, 34.76], [4.4, 16.17, 34.76], [4.21, 1.88, 32.3], [1.56, 15.71, 32.47], [2.83, 2.99, 31.1], [0.11, 2.98, 31.1], [4.29, 15.82, 30.22], [1.47, 1.75, 30.03], [1.66, 10.5, 46.5], [4.4, 12.82, 46.51], [0.29, 11.66, 45.36], [3.03, 11.66, 45.35], [1.66, 12.83, 44.22], [4.4, 10.5, 44.22], [4.4, 13.33, 41.7], [1.66, 10.0, 41.7], [3.03, 8.81, 40.58], [0.3, 8.81, 40.58], [4.4, 9.99, 39.45], [1.66, 13.33, 39.46], [1.66, 10.48, 37.01], [4.4, 12.84, 37.0], [0.3, 11.66, 35.88], [3.03, 11.66, 35.88], [1.66, 12.84, 34.76], [4.4, 10.48, 34.76], [4.27, 13.34, 32.36], [2.14, 10.03, 31.9], [2.91, 14.57, 31.28], [0.18, 14.58, 31.32], [4.89, 9.69, 29.62], [1.52, 13.45, 30.12]], "largest_force_eV_per_A": 0.017}, "notes_on_the_results": {"warnings": ["The joined cell has rearranged, moving an atom of O in Bi₂MoO₆ by 1.3 Å, and another search could end elsewhere."]}, "run_times": ["structure search with the learned potential PET-MAD and D3 (216 atoms): 1,025 s on 16 vCPUs (AMD EPYC).", "r²SCAN+rVV10 potentials and edges of a bulk crystal in our DFT code, 2 runs (6 to 36 atoms): 4 to 11 s each on 16 vCPUs (AMD EPYC).", "HSE06 band edges of a bulk crystal in our DFT code (36 atoms): 47 s on 60 vCPUs (AMD EPYC).", "HSE06 band edges of a bulk crystal in our DFT code (6 atoms): 7 s on 16 vCPUs (AMD EPYC).", "r²SCAN+rVV10 relaxation of a slab in our DFT code, 5 runs (72 to 216 atoms): 27 to 458 s each on 16 vCPUs (AMD EPYC).", "r²SCAN+rVV10 single point of a slab in our DFT code, 5 runs (72 to 216 atoms): 25 to 514 s each on 16 vCPUs (AMD EPYC, Intel Xeon)."]}